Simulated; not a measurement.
{"material": "amorphous Ge₃₈Te₆₂", "family": "chalcogenide glasses", "design": {"Ge": 38, "As": 0, "Sb": 0, "Si": 0, "Ga": 0, "chalcogens": {"Te": 100}}, "nominal_atomic_percent": {"Ge": 38, "Te": 62.0}, "method": "One small cell of this glass, which a learned potential quenched from the melt. r²SCAN-D3 in the DFT code relaxed the atoms without spin, in a cell whose volume the potential had set, and HSE06 was run on the result. A gap lies between a cell's highest filled and lowest empty levels at Γ. The gap without tail states leaves about four orbitals per hundred atoms out of each band. The formation energy is from the elements' crystals, with no correction. The quench is many orders of magnitude faster than any real melt's, and the glass has no hydrogen or pores, so a deposited film may be denser or lighter. This composition may crystallise or unmix when it is really melted. In tests r²SCAN-D3 lowered the potential's resting cells by 20 to 75 meV/atom, so the potential's structures are approximate.", "check_against_measurements": "None of these values has been checked against measurements.", "atoms_in_the_cell": {"Ge": 30, "Te": 49}, "shows_crystalline_order": false, "formation_energy_ev_per_atom": 0.054, "r2scan_gap_ev": 0.292, "r2scan_gap_without_tail_states_ev": 0.827, "hse06_gap_ev": 0.462, "hse06_gap_without_tail_states_ev": 1.093, "relaxation": {"converged": true, "steps": 25, "energy_change_ev": -2.706, "largest_force_left_ev_per_angstrom": 0.047}, "structure_from_the_learned_potential": {"cubic_cell_side_angstrom": 13.744, "positions_angstrom": {"Ge": [[12.185, 8.881, 7.378], [4.034, 9.186, 12.28], [1.014, 7.277, 1.011], [2.42, 10.296, 7.021], [5.889, 8.224, 8.172], [10.84, 10.721, 10.551], [6.832, 6.498, 4.834], [10.65, 4.505, 11.302], [0.725, 3.926, 8.435], [9.193, 0.604, 9.955], [10.224, 7.165, 3.925], [4.79, 3.646, 8.042], [5.423, 7.208, 12.714], [6.246, 11.862, 9.44], [11.56, 1.932, 0.374], [3.399, 12.778, 13.55], [10.47, 11.692, 0.338], [2.566, 10.757, 3.032], [2.639, 2.337, 8.537], [3.378, 6.18, 6.476], [3.239, 12.919, 6.149], [4.852, 0.413, 3.061], [4.185, 4.49, 1.228], [10.13, 7.88, 0.044], [11.143, 2.201, 10.418], [7.038, 12.904, 5.919], [7.088, 3.7, 9.162], [8.197, 4.996, 11.065], [8.313, 6.057, 1.039], [9.23, 0.743, 3.244]], "Te": [[2.757, 12.986, 11.033], [5.235, 10.963, 0.006], [11.989, 7.81, 2.062], [8.596, 9.892, 0.889], [8.308, 8.832, 4.432], [12.177, 6.342, 10.223], [9.181, 0.741, 0.626], [7.499, 10.568, 7.481], [12.383, 12.31, 9.206], [8.824, 4.951, 3.448], [5.073, 11.578, 3.696], [6.928, 1.7, 4.096], [5.93, 7.163, 1.555], [0.899, 5.436, 6.261], [0.674, 4.846, 10.884], [10.177, 8.622, 9.159], [8.743, 3.188, 7.194], [1.471, 4.687, 1.243], [7.554, 3.95, 13.38], [2.787, 2.02, 11.148], [1.54, 8.476, 12.444], [8.709, 12.034, 11.258], [1.321, 0.192, 7.707], [11.173, 2.084, 4.377], [0.778, 8.731, 8.549], [2.726, 1.121, 4.335], [0.804, 10.988, 4.946], [12.288, 2.535, 8.075], [4.188, 10.032, 9.76], [4.79, 4.237, 5.427], [3.931, 5.998, 9.036], [12.101, 9.953, 12.668], [11.514, 6.605, 6.102], [2.699, 8.147, 2.826], [9.273, 0.385, 7.271], [6.866, 1.539, 10.689], [7.559, 7.549, 11.241], [9.394, 12.017, 4.004], [7.842, 6.334, 7.352], [11.849, 11.738, 2.668], [4.366, 8.579, 5.856], [1.288, 12.047, 1.143], [13.091, 1.687, 2.473], [5.224, 0.18, 7.736], [11.59, 11.394, 6.705], [4.117, 5.009, 12.314], [12.685, 0.84, 12.03], [4.538, 1.272, 0.61], [11.401, 4.528, 0.066]]}}, "structure_relaxed_by_dft": {"cubic_cell_side_angstrom": 13.744, "positions_angstrom": {"Ge": [[11.982, 8.837, 7.572], [3.844, 8.681, 12.403], [1.144, 7.2, 1.368], [2.228, 10.529, 7.344], [5.673, 8.018, 8.627], [10.988, 10.912, 10.566], [6.878, 6.917, 5.023], [10.57, 4.453, 11.354], [0.573, 3.945, 8.501], [9.287, 0.501, 9.793], [10.361, 7.286, 3.991], [4.566, 3.651, 8.218], [5.272, 6.727, 12.796], [5.611, 12.552, 9.12], [11.815, 1.895, 0.224], [3.574, 12.375, 13.27], [10.611, 11.64, 0.62], [2.738, 10.822, 3.126], [2.439, 2.326, 8.538], [3.197, 6.293, 6.681], [3.211, 13.229, 5.663], [5.069, 0.363, 2.694], [4.384, 4.147, 1.334], [11.366, 8.234, 13.444], [11.113, 2.229, 10.281], [7.163, 13.03, 5.983], [6.835, 3.494, 9.376], [8.059, 4.598, 11.357], [8.411, 5.901, 1.04], [9.192, 1.159, 3.009]], "Te": [[2.629, 12.63, 10.793], [5.207, 10.417, 13.739], [12.564, 8.301, 2.246], [9.028, 9.604, 0.084], [8.51, 9.086, 4.245], [12.059, 6.344, 10.329], [9.437, 0.643, 0.388], [7.176, 10.919, 7.512], [12.4, 12.362, 8.928], [8.705, 5.153, 3.714], [5.3, 11.629, 3.584], [6.839, 2.176, 3.534], [5.803, 6.617, 1.626], [0.67, 5.599, 6.417], [0.486, 4.698, 10.962], [10.053, 8.785, 9.401], [8.501, 3.45, 7.376], [1.805, 4.771, 1.97], [7.716, 3.477, 0.012], [2.621, 1.742, 11.078], [1.341, 8.127, 12.686], [8.823, 12.116, 11.275], [1.272, 0.438, 7.207], [11.249, 2.68, 3.771], [0.593, 8.816, 8.71], [2.926, 1.327, 3.725], [0.956, 11.291, 4.991], [12.1, 2.726, 7.894], [3.694, 9.687, 10.04], [4.777, 4.424, 5.714], [3.709, 6.015, 9.272], [12.562, 10.696, 12.711], [11.169, 6.596, 6.396], [2.893, 8.218, 2.996], [9.29, 0.573, 7.141], [6.849, 1.157, 10.566], [7.474, 7.173, 11.485], [8.993, 12.426, 3.833], [7.835, 6.476, 7.543], [11.572, 11.19, 3.052], [4.203, 8.717, 6.287], [1.528, 12.004, 1.116], [13.07, 1.163, 2.404], [5.209, 0.708, 7.142], [11.391, 11.223, 6.613], [4.314, 4.419, 12.328], [12.744, 0.849, 11.787], [5.036, 0.716, 0.104], [11.489, 4.501, 0.088]]}}, "run_times": ["a learned potential's quench at 0.5 K/ps in LAMMPS, 4 melts to a run, 4 runs (400 atoms): 4,175 to 5,185 s each on 4 vCPUs (AMD EPYC, Intel Xeon).", "a learned potential's quench of 6 small cells in LAMMPS (79 atoms): 193 s on 4 vCPUs (AMD EPYC).", "r²SCAN-D3 relaxation, 6 runs (79 atoms): 114 to 786 s each on 16 vCPUs (AMD EPYC, Intel Xeon).", "r²SCAN-D3 single point, 6 runs (79 atoms): 8 to 24 s each on 16 vCPUs (AMD EPYC, Intel Xeon).", "HSE06 single point, 6 runs (79 atoms): 24 to 66 s each on 16 vCPUs (AMD EPYC, Intel Xeon)."]}